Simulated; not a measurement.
{"property": "nucleation of a metal on a surface: a small cluster, flat against heaped", "metal": "Pt", "atoms": 6, "substrate": "graphene", "series": ["Pt clusters on graphene, by the number of atoms", "Clusters of 6 atoms on graphene, by the metal", "Clusters of 6 Pt atoms, by the substrate"], "slab": "It's one free-standing layer. Its cell has 50 atoms.", "method": "Plane-wave PAW DFT, with a dipole correction, a 4×4 k-mesh and 0.05 eV of Gaussian smearing, from which the energies are extrapolated to none. r²SCAN+rVV10 (cutoff 570 eV) chose the structures. PBEsol (420 eV) and rev-vdW-DF2 (420 eV) relaxed those again wherever they give a value, with no wider search. Each of these has its own lattice constant. In the DFT code each final energy had a search for lower electronic states with collinear spins, which doesn't try every magnetic order. There is no spin–orbit, zero-point or thermal term, and no vibrations were calculated. The free atom is in each method's lowest state, which needn't be the real atom's.", "search": "The learned potentials PET-MAD-S v1.6.0 and PET-OMat-S v1.0.0 (with D3) and a third one relaxed 510 random, grown and altered starts, and any that split or came within 4.3 Å of its periodic image was dropped. r²SCAN+rVV10 at 450 eV on a 2×2 k-mesh shifted off Γ began to relax 24 of their low structures, and went on with 8, of which 3 had the full settings. A potential also chose some of the relaxations' steps, but every structure here ends on DFT's own forces (at most 0.06 eV/Å, or 0.08 in the other relaxed methods).", "definitions": "A cluster is heaped if an atom sits on top of others, or stands over 1.2 Å above one and clearly further from the slab, so an upright one counts. Any other is called flat, and can be tilted, puckered or even three-dimensional. Either may be a saddle. One under which a bond of the slab has parted counts apart, as reacted. Reactions, alloying and defects weren't searched for. But for their difference, the energies are of the lower of flat and heaped, and a positive binding is a gain.", "known_errors": "This method missed our own marks against measurements. In r²SCAN+rVV10, dimers' binding on metals had a median error of 47% (0.09 eV; always guessing the measured median gives 34%), too strong in 6 of 14, with the right sign in 10 of 11 changes over 0.1 eV. Lone atoms' binding, nearly all on metals, had a median error of 26% (0.53 eV; always guessing the measured median gives 15%), too strong in 21 of 26, with the right sign in 48 of 62 changes over 0.1 eV. Whether the flat cluster of six is the lower gave the observed wetting in 50 of 59 pairs, and wrongly said 'wets' in 9 and 'does not wet' in 0, while guessing that metals alone are wetted gets 50. No nitride, silica or passivated face was among these. A search of twice the effort from another seed, on 25 random pairs of this sort, ended over 0.1 eV lower for 8 of 129 structures and as much higher for 1 (by at most 1.2 eV, or 11% of that one's binding against free atoms). It found 6 forms that the first hadn't, and missed 3. With a denser mesh (and a metal one layer thicker) or a wider sheet, the binding per atom of 12 clusters of four against free atoms moved by at most 0.09 eV (2%). Heaped less flat moved by at most 0.11 eV (10% of its mean size), but for one case whose new search missed the lowest heap, by 2.0 eV.", "doubts": ["Some of these results are doubtful; see the notes after them."], "note": "Its flat form's atoms differ in height by 0.9 Å, so that form isn't a level layer.", "energies_eV": {"heaped less flat, for the whole cluster (positive if flat is lower)": {"r²SCAN+rVV10": -1.54, "rev-vdW-DF2": -1.81}, "binding per atom, against lone adatoms": {"r²SCAN+rVV10": 1.97, "PBEsol": 1.95, "rev-vdW-DF2": 1.83}, "binding of the last atom, against a lone adatom": {"r²SCAN+rVV10": 2.93, "PBEsol": 2.98, "rev-vdW-DF2": 2.71}, "energy per atom over the bulk metal": {"r²SCAN+rVV10": 2.4, "PBEsol": 2.35, "rev-vdW-DF2": 2.21}, "binding per atom, against free atoms": {"r²SCAN+rVV10": 3.71, "PBEsol": 4.06, "rev-vdW-DF2": 3.7}, "binding against two clusters, of 4 and 2 atoms": {"r²SCAN+rVV10": 3.95, "PBEsol": 4.26, "rev-vdW-DF2": 3.91}, "binding against two clusters, of 3 and 3 atoms": {"r²SCAN+rVV10": 3.65, "PBEsol": 3.6, "rev-vdW-DF2": 3.4}}, "agreement_on_the_sign": {"heaped less flat, for the whole cluster (positive if flat is lower)": "all 2 methods agree", "binding per atom, against lone adatoms": "all 3 methods agree"}, "changes_of_form": ["In PBEsol the flat cluster became heaped."], "structures_in_r²SCAN+rVV10": {"surface_cell_ang": [[12.27, 0.0], [6.14, 10.63]], "flat": {"shape": "three-dimensional", "raised_atoms": 0, "distances_between_neighbours_ang": [2.49, 2.49, 2.5, 2.5, 2.5, 2.5, 2.56, 2.56, 2.57], "each_atom's_nearest_in_the_slab_ang": ["C 3.54", "C 3.51", "C 3.54", "C 2.39", "C 2.42", "C 2.42"], "heights_over_the_clean_slab's_highest_atom_but_H_ang": [3.36, 3.33, 3.36, 2.41, 2.44, 2.44], "largest_move_of_a_slab_atom_but_H_ang": 0.18, "bader_charge_e": 0.05, "atoms'_Hirshfeld_moments_muB": [1.2, 1.2, 1.2, 0.7, 0.7, 0.7], "moment_of_the_cell_muB": 6.0, "work_function_eV": 5.5, "binding_within_the_cluster_lifted_off_and_frozen_eV": 19.2, "binding_of_that_frozen_cluster_to_the_slab_eV": 1.52, "distance_to_its_periodic_image_ang": 7.6, "atoms_from_its_middle_ang": ["Pt 1.29 -0.74 0.47", "Pt -1.28 -0.74 0.44", "Pt 0.00 1.48 0.47", "Pt 2.30 1.33 -0.48", "Pt -2.32 1.34 -0.45", "Pt 0.01 -2.68 -0.45"], "nearest_slab_atoms_ang": ["C 2.42 1.40 -2.87", "C -0.03 -2.84 -2.87", "C -2.48 1.40 -2.87", "C 3.66 0.69 -2.86", "C 2.42 2.83 -2.86", "C 1.21 -3.56 -2.85", "C -2.48 2.82 -2.85", "C -1.26 -3.56 -2.86", "C -3.72 0.69 -2.86", "C 1.19 0.69 -3.06", "C -0.03 -1.43 -3.06", "C -1.25 0.69 -3.06"]}, "heaped": {"shape": "planar", "raised_atoms": 3, "distances_between_neighbours_ang": [2.41, 2.41, 2.43, 2.46, 2.46, 2.49, 2.49], "each_atom's_nearest_in_the_slab_ang": ["C 2.21, C 2.30", "C 4.62", "C 2.21, C 2.30", "C 2.19, C 2.19", "C 4.62", "C 4.55"], "heights_over_the_clean_slab's_highest_atom_but_H_ang": [2.32, 4.78, 2.32, 2.37, 4.78, 4.8], "largest_move_of_a_slab_atom_but_H_ang": 0.3, "bader_charge_e": 0.09, "atoms'_Hirshfeld_moments_muB": [0.1, 0.5, 0.1, 0.1, 0.5, 0.6], "moment_of_the_cell_muB": 2.0, "work_function_eV": 4.77, "binding_within_the_cluster_lifted_off_and_frozen_eV": 19.38, "binding_of_that_frozen_cluster_to_the_slab_eV": 2.88, "distance_to_its_periodic_image_ang": 8.2, "atoms_from_its_middle_ang": ["Pt 2.11 -1.31 -1.24", "Pt -2.09 1.20 1.22", "Pt -2.11 1.31 -1.24", "Pt 0.00 0.00 -1.19", "Pt 2.09 -1.20 1.22", "Pt 0.00 0.00 1.24"], "nearest_slab_atoms_ang": ["C 0.62 0.37 -3.26", "C -0.62 -0.38 -3.26", "C 1.85 -1.79 -3.38", "C -1.85 1.79 -3.39", "C 1.88 -0.36 -3.32", "C -1.88 0.35 -3.32", "C -3.09 2.49 -3.51", "C 3.09 -2.50 -3.51", "C 0.62 1.79 -3.46", "C -0.62 -1.80 -3.46", "C -0.60 2.49 -3.49", "C 0.60 -2.50 -3.49", "C 3.09 0.36 -3.52", "C -3.09 -0.37 -3.52", "C -4.30 1.77 -3.58", "C 4.30 -1.78 -3.58", "C 4.31 -0.35 -3.60", "C -4.30 0.35 -3.60"]}}, "lone_adatom": {"binding_against_the_free_atom_eV": {"r²SCAN+rVV10": 1.74, "PBEsol": 2.11, "rev-vdW-DF2": 1.87}, "in_r²SCAN+rVV10": {"each_atom's_nearest_in_the_slab_ang": ["C 2.07, C 2.08"], "heights_over_the_clean_slab's_highest_atom_but_H_ang": [2.22], "largest_move_of_a_slab_atom_but_H_ang": 0.27, "bader_charge_e": 0.02, "atoms'_Hirshfeld_moments_muB": [0.0], "moment_of_the_cell_muB": 0.0, "work_function_eV": 4.14}}, "free_atom's_unpaired_electrons": {"r²SCAN+rVV10": 2.0, "PBEsol": 2.0, "rev-vdW-DF2": 2.0}, "bulk_metal_cohesive_energy_eV": {"r²SCAN+rVV10": 6.11, "PBEsol": 6.41, "rev-vdW-DF2": 5.9}, "clean_slab_in_r²SCAN+rVV10": {"work_function_eV": 4.27}, "other_runs": "Those of the lone adatom, the clean slab and the other references are in this pair's record of two atoms, and each smaller cluster's in its own.", "notes_on_the_results": {"doubts": ["The program questioned the state or energy of the free atom in PBEsol (fractionally_occupied_shell) and the free atom in rev-vdW-DF2 (fractionally_occupied_shell)."]}, "run_times": ["relaxations with a learned potential, and not DFT, 5 runs (56 atoms): 1 to 29 s each on one shared H100.", "search for a cluster's structures on the learned potential PET-MAD-S v1.6.0 (56 atoms): 322 s on 8 vCPUs (AMD EPYC).", "search for a cluster's structures on the learned potential PET-OMat-S v1.0.0 (56 atoms): 297 s on 8 vCPUs (AMD EPYC).", "r²SCAN+rVV10 points of a first look at a cluster, in the DFT code, 10 runs (56 atoms): 44 to 71 s each on 8 vCPUs (AMD EPYC).", "r²SCAN+rVV10 points of a first look at a cluster (first steps chosen on PET-MAD-S v1.6.0, corrected to them), in the DFT code, 5 runs (56 atoms): 55 to 73 s each on 8 vCPUs (AMD EPYC).", "r²SCAN+rVV10 points of a first look at a cluster (first steps chosen on PET-OMat-S v1.0.0, corrected to them), in the DFT code, 9 runs (56 atoms): 55 to 72 s each on 8 vCPUs (AMD EPYC).", "r²SCAN+rVV10 points that relax a cluster (first steps chosen on PET-OMat-S v1.0.0, corrected to them), in the DFT code, 2 runs (56 atoms): 196 to 990 s each on 8 vCPUs (AMD EPYC, Intel Xeon).", "r²SCAN+rVV10 points that relax a cluster (first steps chosen on PET-MAD-S v1.6.0, corrected to them), in the DFT code, 2 runs (56 atoms): 71 to 204 s each on 8 vCPUs (AMD EPYC).", "r²SCAN+rVV10 points that relax a cluster, in the DFT code, 4 runs (56 atoms): 26 to 92 s each on 8 vCPUs (AMD EPYC).", "r²SCAN+rVV10 points that relax a cluster, with the search for lower states (first steps chosen on PET-OMat-S v1.0.0, corrected to them), in the DFT code (56 atoms): 488 s on 16 vCPUs (AMD EPYC).", "r²SCAN+rVV10 points that relax a cluster, with the search for lower states, in the DFT code, 2 runs (56 atoms): 190 to 270 s each on 16 vCPUs (AMD EPYC).", "PBEsol points that relax a cluster, with the search for lower states (first steps chosen on PET-OMat-S v1.0.0, corrected to them), in the DFT code (56 atoms): 449 s on 16 vCPUs (AMD EPYC).", "PBEsol points that relax a cluster, with the search for lower states, in the DFT code, 2 runs (56 atoms): 113 to 236 s each on 16 vCPUs (AMD EPYC).", "rev-vdW-DF2 points that relax a cluster, with the search for lower states (first steps chosen on PET-OMat-S v1.0.0, corrected to them), in the DFT code (56 atoms): 271 s on 16 vCPUs (Intel Xeon).", "r²SCAN+rVV10 single points of a cluster lifted off its slab, with the search for lower states, in the DFT code, 2 runs (6 atoms): 132 to 196 s each on 8 vCPUs (AMD EPYC).", "rev-vdW-DF2 points that relax a cluster, with the search for lower states, in the DFT code (56 atoms): 105 s on 16 vCPUs (AMD EPYC)."]}